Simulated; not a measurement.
{"formula": "RbAc(SO4)2", "space_group": "P-1", "property": "effective masses", "method": {"name": "r²SCAN without spin–orbit coupling or phonons, as the bare bands' conductivity masses, averaged over each edge's carriers at 300 K", "program": "The DFT code and BoltzTraP2 26.3.1"}, "notes": ["A carrier's mass is the harmonic mean over directions.", "The distance to the next band is the least at one k-point, among the states within 0.1 eV of the edge.", "A density-of-states mass gives the effective density of states at 300 K, and can lie under the conductivity mass where a band isn't parabolic.", "Values are capped at 50 mₑ. A heavier mass is only rough, and the interpolation's noise can make it far too light.", "Coordinates of k are in the reciprocal axes of the conventional cell.", "The remaining notes are on the crystal's structure and ground state.", "The gap in r²SCAN is typically 20 to 30% too narrow, by our tests."], "caution": "Some of these results are doubtful; see the notes after them.", "structure": {"cell": {"a": 5.526, "b": 7.245, "c": 8.807, "alpha": 85.88, "beta": 88.34, "gamma": 89.47}, "sites": [["Rb", "2i", 0.248, 0.1546, 0.3175], ["Ac", "2i", 0.1961, 0.3256, 0.802], ["S", "2i", 0.2616, 0.6751, 0.4282], ["S", "2i", 0.2694, 0.8069, 0.9521], ["O", "2i", 0.0447, 0.7985, 0.4183], ["O", "2i", 0.1013, 0.6557, 0.9163], ["O", "2i", 0.1744, 0.8802, 0.0942], ["O", "2i", 0.2435, 0.5469, 0.3047], ["O", "2i", 0.2647, 0.5776, 0.5804], ["O", "2i", 0.2803, 0.952, 0.8267], ["O", "2i", 0.4843, 0.7863, 0.4009], ["O", "2i", 0.4859, 0.2751, 0.0254]], "relaxed_in": "r²SCAN", "starting_structure": "a guess, made by putting other elements into another crystal's structure, and relaxing or resizing it with learned potentials"}, "values": {"electron_mass_mₑ": 0.51, "electron_masses_by_direction_mₑ": {"at 10° from [11−1]": 0.48, "at 13° from [1−10]": 0.52, "at 14° from [101]": 0.53}, "electron_density_of_states_mass_mₑ": 0.5, "effective_density_of_conduction_states_at_300_K_per_cm3": 8.9e+18, "conduction_bottom_at": "Γ", "distance_to_the_next_conduction_band_eV": 0.61, "hole_mass_mₑ": 18, "hole_masses_by_direction_mₑ": {"at 5° from the normal to the bc plane": 8.1, "at 13° from [01−1]": 30, "along [011]": "over 50"}, "hole_density_of_states_mass_mₑ": 14, "effective_density_of_valence_states_at_300_K_per_cm3": 1.3e+21, "valence_top_at": "near k = (0.07, −0.29, 0.06)", "distance_to_the_next_valence_band_eV": 0.03}, "ground_state": {"method": "r²SCAN", "program": "dft", "energy_above_hull_meV_per_atom": 0, "magnetic_order": "none"}, "notes_on_the_results": {"notes": ["Holes, whose edge lies at a point near k = (0.07, −0.29, 0.06): 8.08 mₑ at 5° from the normal to the bc plane, 30.5 at 13° from [01−1] and 170 along [011], with a harmonic mean of 18.5. Their density-of-states mass, with all bands and valleys, is 13.7 mₑ. At the edge's own wavevector, the next band lies 0.12 eV lower. Among the states within 0.1 eV of the edge, that vertical distance falls to about 0.03 eV.", "The remaining notes are on the crystal's structure and ground state.", "Learned potentials relaxed some other structures of this formula and put them higher, and DFT didn't calculate them, so one may still be lower."], "on_the_method": {"known_error": "We have no test on bands as narrow as its holes', whose masses depend strongly on the functional, and whose real carriers often hop as small polarons, while in our tests the electrons' masses of 12 semiconductors were 8% off HSE06's."}}, "run_times": {"this_property": ["r²SCAN single point with band energies, 6 runs (24 atoms, 36 k-points): from 9 s (bands at 1 k-point) to 92 s (bands at 320 k-points) on 16 vCPUs, summing to 4.3 min.", "BoltzTraP2, band interpolation and Boltzmann transport (24 atoms, 10 bands, 568 irreducible k-points): 10 s on 4 vCPUs (AMD EPYC).", "Together these used 70 vCPU-minutes."]}}